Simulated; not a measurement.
{"subject": "Diffusion of Ta in place of Si, with one Si vacancy, along the (112)[1-10] symmetric tilt boundary of WSi2 (C11b)", "series": ["Vacancies, alone or with a guest, diffusing along the (112)[1-10] symmetric tilt boundary of WSi2 (C11b), in which the moving element changes", "Diffusion of Ta in place of Si, with one Si vacancy, along grain boundaries of WSi2 (C11b), in which the boundary changes"], "method": "Plane-wave PAW r²SCAN, at a cutoff of 330 eV, with no spin–orbit coupling, zero-point energy, tunnelling or entropy. The periodic cell has 168 sites and one defect, 9.1 Å from its images. Its size is fixed, as are the atoms at its second boundary, 14.1 Å away. The perfect crystal's cell has 81 sites, and meshes that are about as dense. A learned potential proposed the defect's forms and the hops between them, some of several atoms at once, within about 4.5 Å of the boundary. An optimiser of ours then relaxed on r²SCAN's forces the forms that might be lowest, and the forms and saddles of the lowest routes, aiming at 0.03 eV/Å, on 5 k-points and with a Gaussian smearing of 0.25 eV. Those runs had no spin. It passed by those of the host's hops that the potential, corrected by the case's DFT results, put about 0.3 eV or more under their route's top. For some lesser hop it found only a path that stays under the route's top, and no saddle. Hops in which atoms pass from site to site in a ring round the cell, or that take an antisite about half its width from the rest of the defect, were left out. Each relaxed hop was traced from end to end, in steps that move no atom by more than about 1 Å, so a short one may have no points but its ends and its top. No frequencies were calculated. Each energy is a single point on 24 k-points, with a search for lower electronic states, extrapolated from a smearing of 0.15 eV. There the program solves a few k-points and interpolates to the rest, and the search's trials take a coarser mesh. The other methods are such single points on r²SCAN's deciding structures, on 24 k-points, scaled to their own volume of WSi2: PBEsol (330 eV, lengths × 0.9988) and RPBE (330 eV, lengths × 1.011). Lengths, charges and moments are r²SCAN's. A route is a chain of hops that carries Ta on without end, at least partly along the named direction, and its migration barrier is its highest point over that defect's lowest form. A guest and its vacancy or extra atom travel together, within about half the cell's width, so routes on which they part are left out. Of the host's atoms only Si was sent from site to site, so forms and routes with antisites weren't sought, though any that turned up count. They could raise or lower the barrier. Each migration barrier counts from the lowest state in its own cell, so where the boundary binds the mover it can have a higher one than the crystal and still carry more.", "known_errors": "In random cases without a gap, a second search, twice as hard and on another potential, changed the easiest direction's value by 0.03 eV on average (2% of the mean value), and by over 0.1 eV in 4 of 32, and the other direction's by 0.02 eV on average (1% of the mean value), and by over 0.1 eV in 3 of 32. In tests, mostly of metals' grain boundaries, a new search in a cell of about twice the area changed the easiest direction's value by 0.15 eV on average (8% of the mean value), and by over 0.1 eV in 7 of 12, and the other direction's by 0.13 eV on average (6% of the mean value), and by over 0.1 eV in 3 of 11. One ordered boundary or interface at 0 K isn't a real one, which is more disordered and has many routes. In MoSi2 and WSi2 a defect's energy can converge slowly with the cell's size. So a weak binding's sign may differ at a lower coverage. For Si sites at this twin the two cells' errors mostly cancel, so the perfect crystal's usual cell is kept. ", "lab_check": "Too few measurements could be compared to pass or fail our migration barriers in conducting compounds. The mean error of r²SCAN was 1.56 eV for 3 loosely measured activation energies of guests in films of TiN (205% of their size, with all of ours too high). Such measurements disagree widely, and a film may have open gaps between its grains.", "clean_boundary": {"method": "r²SCAN", "crystal": "C11b", "disorientation_deg": 60.27, "energy_J_m2": 1.663, "excess_volume_A": 0.39, "work_of_separation_J_m2": 3.43, "roomiest_hole_radius_A": 2.3, "roomiest_hole_radius_in_the_bulk_A": 1.74, "repeat_in_coincidence_cells": 1, "found_by": "A search of 8,055 trials on interatomic potentials, ranked by the learned PET-MAD, varied the grains' slide, the boundary's number of atoms and its repeat, at the crystal's composition. r²SCAN relaxed the lowest candidates, and this is the lowest of those that ended soundly, or the simplest that ties with it. Another form lies within 3% of its energy."}, "doubts": ["Some of these results are doubtful; see the notes after them."], "in_the_perfect_crystal": [{"defect": "Ta in place of Si, with one Si vacancy", "searched": {"PET-MAD": {"starts": 42, "forms": 11, "paths": 20}, "r²SCAN": {"forms": 2, "paths": 2}}, "forms": [{"form": "A", "Ta": {"neighbours_A": {"W": [2.52, 2.58, 2.84, 2.84, 3.29], "Si": [2.62, 2.62, 2.73, 2.74, 2.87, 3.03]}, "next_atom_beyond_those_A": 3.64, "Voronoi_volume_A3": 16.5, "from_the_nearest_Si_site_A": 0.7, "Bader_charge_e": 1.08}, "emptiest_Si_site_before_it_was_emptied": {"neighbours_A": {"Si": [2.58, 2.63, 2.63, 2.63, 2.63, 3.21, 3.21, 3.21, 3.21], "W": [2.61, 2.61, 2.61, 2.61, 2.61]}, "next_atom_beyond_those_A": 4.12, "Voronoi_volume_A3": 13.4}, "nearest_atom_to_that_site_now_A": 1.94, "Ta_to_that_A": 1.94, "over_the_lowest_form_eV": {"r²SCAN": 0.0}}, {"form": "B", "Ta": {"neighbours_A": {"Si": [2.64, 2.64, 2.64, 2.7, 2.7, 3.19, 3.19, 3.31], "W": [2.64, 2.66, 2.66, 2.7, 2.7]}, "next_atom_beyond_those_A": 4.04, "Voronoi_volume_A3": 14.3, "from_the_nearest_Si_site_A": 0.06, "Bader_charge_e": 0.99}, "emptiest_Si_site_before_it_was_emptied": {"neighbours_A": {"Si": [2.58, 2.63, 2.63, 2.63, 2.63, 3.21, 3.21, 3.21, 3.21], "W": [2.61, 2.61, 2.61, 2.61, 2.61]}, "next_atom_beyond_those_A": 4.12, "Voronoi_volume_A3": 13.4}, "nearest_atom_to_that_site_now_A": 2.47, "Ta_to_that_A": 3.16, "over_the_lowest_form_eV": {"r²SCAN": 1.11}}], "main_hops": [{"hop": 1, "between_forms": ["A", "A"], "atoms_that_move_A": [["Ta", 1.25]], "Ta_at_the_top": {"neighbours_A": {"W": [2.5, 2.5], "Si": [2.63, 2.63, 2.63, 2.63]}, "next_atom_beyond_those_A": 3.18, "Voronoi_volume_A3": 17.0, "Bader_charge_e": 1.08}, "top_over_its_two_ends_eV": {"r²SCAN": [0.36, 0.36]}, "top_over_the_lowest_form_eV": {"r²SCAN": 0.36}}, {"hop": 2, "between_forms": ["A", "B"], "atoms_that_move_A": [["Si", 2.39]], "Si_at_the_top": {"neighbours_A": {"W": [2.38, 2.48, 2.7], "Si": [2.39, 2.49, 2.95], "Ta": [2.69]}, "next_atom_beyond_those_A": 3.06, "Voronoi_volume_A3": 16.2, "Bader_charge_e": -0.04}, "top_over_its_two_ends_eV": {"r²SCAN": [1.42, 0.3]}, "top_over_the_lowest_form_eV": {"r²SCAN": 1.42}}], "lowest_route_in_any_direction": {"hops_in_a_repeat": 10, "repeat_A": 4.54, "highest_hop": 2, "migration_barrier_eV": {"r²SCAN": 1.42, "PBEsol": 1.4, "RPBE": 1.32}}}], "at_the_boundary": [{"defect": "Ta in place of Si, with one Si vacancy", "searched": {"PET-MAD": {"starts": 96, "forms": 78, "paths": 104}, "r²SCAN": {"forms": 20, "paths": 14, "further_tops_looked_at": 4}}, "forms": [{"form": "A", "Ta": {"height_A": 0.0, "neighbours_A": {"Si": [2.72, 2.72, 2.72, 2.72], "W": [2.8, 2.8, 2.87, 2.87]}, "next_atom_beyond_those_A": 3.19, "Voronoi_volume_A3": 18.1, "from_the_nearest_Si_site_A": 1.21, "Bader_charge_e": 1.13}, "emptiest_Si_site_before_it_was_emptied": {"height_A": 1.12, "neighbours_A": {"Si": [2.24, 2.44, 2.61, 2.61, 3.0, 3.0], "W": [2.46, 2.56, 2.73, 2.73]}, "next_atom_beyond_those_A": 3.58, "Voronoi_volume_A3": 14.0}, "nearest_atom_to_that_site_now_A": 1.34, "Ta_to_that_A": 5.09, "host_atoms_well_off_their_sites": 2, "over_the_lowest_form_eV": {"r²SCAN": 0.0}}, {"form": "B", "Ta": {"height_A": 0.01, "neighbours_A": {"Si": [2.59, 2.71, 2.71, 2.76, 2.76], "W": [2.7, 2.72, 2.93, 2.93]}, "next_atom_beyond_those_A": 3.44, "Voronoi_volume_A3": 17.5, "from_the_nearest_Si_site_A": 1.34}, "emptiest_Si_site_before_it_was_emptied": {"height_A": 1.12, "neighbours_A": {"Si": [2.24, 2.44, 2.61, 2.61, 3.0, 3.0], "W": [2.46, 2.56, 2.73, 2.73]}, "next_atom_beyond_those_A": 3.58, "Voronoi_volume_A3": 14.0}, "nearest_atom_to_that_site_now_A": 1.79, "Ta_to_that_A": 4.73, "host_atoms_well_off_their_sites": 1, "over_the_lowest_form_eV": {"r²SCAN": 1.12}}, {"form": "C", "Ta": {"height_A": 1.33, "neighbours_A": {"W": [2.55, 2.65, 2.82, 2.85], "Si": [2.59, 2.8, 2.81, 2.83, 2.83, 2.86]}, "next_atom_beyond_those_A": 3.2, "Voronoi_volume_A3": 16.3, "from_the_nearest_Si_site_A": 0.6}, "emptiest_Si_site_before_it_was_emptied": {"height_A": 1.12, "neighbours_A": {"Si": [2.24, 2.44, 2.61, 2.61, 3.0, 3.0], "W": [2.46, 2.56, 2.73, 2.73]}, "next_atom_beyond_those_A": 3.58, "Voronoi_volume_A3": 14.0}, "nearest_atom_to_that_site_now_A": 1.74, "Ta_to_that_A": 2.01, "host_atoms_well_off_their_sites": 2, "over_the_lowest_form_eV": {"r²SCAN": 1.94}}, {"form": "D", "Ta": {"height_A": 1.25, "neighbours_A": {"Si": [2.42, 2.46, 2.69, 2.69, 2.87, 2.87], "W": [2.49, 2.63, 2.82, 2.82]}, "next_atom_beyond_those_A": 3.75, "Voronoi_volume_A3": 14.7, "from_the_nearest_Si_site_A": 0.17, "Bader_charge_e": 0.78}, "emptiest_Si_site_before_it_was_emptied": {"height_A": 1.12, "neighbours_A": {"Si": [2.24, 2.44, 2.61, 2.61, 3.0, 3.0], "W": [2.46, 2.56, 2.73, 2.73]}, "next_atom_beyond_those_A": 3.58, "Voronoi_volume_A3": 14.0}, "nearest_atom_to_that_site_now_A": 1.55, "Ta_to_that_A": 5.0, "over_the_lowest_form_eV": {"r²SCAN": 3.22}}, {"form": "E", "Ta": {"height_A": 0.37, "neighbours_A": {"Si": [2.49], "W": [2.61, 2.63, 2.63]}, "next_atom_beyond_those_A": 2.91, "Voronoi_volume_A3": 17.4, "from_the_nearest_Si_site_A": 0.81, "Bader_charge_e": 0.93}, "emptiest_Si_site_before_it_was_emptied": {"height_A": 1.12, "neighbours_A": {"Si": [2.24, 2.44, 2.61, 2.61, 3.0, 3.0], "W": [2.46, 2.56, 2.73, 2.73]}, "next_atom_beyond_those_A": 3.58, "Voronoi_volume_A3": 14.0}, "nearest_atom_to_that_site_now_A": 1.69, "Ta_to_that_A": 4.45, "host_atoms_well_off_their_sites": 1, "over_the_lowest_form_eV": {"r²SCAN": 3.36}}], "main_hops": [{"hop": 1, "between_forms": ["one that isn't listed", "one that isn't listed"], "atoms_that_move_A": [["Si", 2.28]], "Si_at_the_top": {"height_A": 2.1, "neighbours_A": {"W": [2.41, 2.41, 2.48, 2.48]}, "next_atom_beyond_those_A": 3.16, "Voronoi_volume_A3": 18.1, "Bader_charge_e": -0.1}, "top_over_the_lowest_form_eV": {"r²SCAN": 3.21}}, {"hop": 2, "between_forms": ["B", "C"], "atoms_that_move_A": [["Si", 2.3], ["Ta", 2.21], ["Si", 1.92], ["Si", 1.16]], "Ta_at_the_top": {"height_A": 1.05, "neighbours_A": {"Si": [2.49, 2.64, 2.66, 2.69, 2.74], "W": [2.51, 2.66]}, "next_atom_beyond_those_A": 3.09, "Voronoi_volume_A3": 17.0}, "top_over_its_two_ends_eV": {"r²SCAN": [2.14, 1.32]}, "top_over_the_lowest_form_eV": {"r²SCAN": 3.26}}, {"hop": 3, "between_forms": ["D", "A"], "atoms_that_move_A": [["Si", 2.99], ["Ta", 1.37]], "Ta_at_the_top": {"height_A": 0.46, "neighbours_A": {"Si": [2.25, 2.54, 2.65, 2.82], "W": [2.47]}, "next_atom_beyond_those_A": 2.96, "Voronoi_volume_A3": 16.1, "Bader_charge_e": 0.72}, "top_over_its_two_ends_eV": {"r²SCAN": [0.26, 3.48]}, "top_over_the_lowest_form_eV": {"r²SCAN": 3.48}}, {"hop": 4, "between_forms": ["D", "E"], "atoms_that_move_A": [["Si", 2.38], ["Ta", 0.9]], "Ta_at_the_top": {"height_A": 1.22, "neighbours_A": {"Si": [2.34, 2.49, 2.6, 2.63, 3.06, 3.1], "W": [2.44, 2.62, 2.78, 3.03]}, "next_atom_beyond_those_A": 3.54, "Voronoi_volume_A3": 15.0, "Bader_charge_e": 0.66}, "top_over_its_two_ends_eV": {"r²SCAN": [1.79, 1.65]}, "top_over_the_lowest_form_eV": {"r²SCAN": 5.01}}], "lowest_route_along_[1-10]": {"hops_in_a_repeat": 12, "repeat_A": {"[1-10]": 4.54, "[11-1]": 0.0}, "highest_hop": 2, "migration_barrier_eV": {"r²SCAN": 3.26, "PBEsol": 3.24, "RPBE": 2.97}}, "lowest_route_along_[11-1]": {"hops_in_a_repeat": 7, "repeat_A": {"[1-10]": 0.0, "[11-1]": 4.52}, "highest_hop": 4, "migration_barrier_eV": {"r²SCAN": 5.01, "PBEsol": 4.81, "RPBE": 4.59}}}], "result": {"in the perfect crystal": {"migration_barrier_eV": {"r²SCAN": 1.42, "PBEsol": 1.4, "RPBE": 1.32}}, "along [1-10]": {"migration_barrier_eV": {"r²SCAN": 3.26, "PBEsol": 3.24, "RPBE": 2.97}}, "along [11-1]": {"migration_barrier_eV": {"r²SCAN": 5.01, "PBEsol": 4.81, "RPBE": 4.59}}, "segregation_energy_eV_negative_if_bound": {"r²SCAN": -3.03, "PBEsol": -3.14, "RPBE": -2.8}, "easiest_top_over_the_lowest_state_in_the_perfect_crystal_eV": {"r²SCAN": 0.23, "PBEsol": 0.1, "RPBE": 0.17}, "easiest_direction_less_the_perfect_crystal_eV": {"r²SCAN": 1.84, "PBEsol": 1.84, "RPBE": 1.65}, "agreement": "The methods agree on the sign. In r²SCAN, PBEsol and RPBE the migration barrier is higher along the boundary. They span 0.19 eV, or 10% of the largest.", "with_the_segregation_energy_counted": {"about": "That difference plus the segregation energy is the change in the activation energy of the flux that this defect carries, while it's dilute and in equilibrium with the perfect crystal. A strongly bound one soon fills its sites, and then gains less. Another defect may carry more.", "easiest_direction_less_the_perfect_crystal_eV": {"r²SCAN": -1.19, "PBEsol": -1.3, "RPBE": -1.15}, "agreement": "The methods agree on the sign. In r²SCAN, PBEsol and RPBE that flux has a lower activation energy along the boundary. They span 0.15 eV, or 12% of the largest."}, "log10_rates": {"about": "The common logarithm of (kT/h) exp(−E/kT), per second, with that migration barrier as E. The prefactor is assumed, and entropies and correlation are left out, so it may be off by a few powers of ten. It's for a defect that is already there.", "at_100_C": {"easiest direction": {"r²SCAN": -31.1, "PBEsol": -30.9, "RPBE": -27.2, "spread": 3.9}, "perfect crystal": {"r²SCAN": -6.3, "PBEsol": -6.0, "RPBE": -4.9, "spread": 1.4}}, "at_400_C": {"easiest direction": {"r²SCAN": -11.3, "PBEsol": -11.1, "RPBE": -9.1, "spread": 2.2}, "perfect crystal": {"r²SCAN": 2.5, "PBEsol": 2.7, "RPBE": 3.3, "spread": 0.8}}}}, "structures": {"of": "Ta in place of Si, with one Si vacancy, at the boundary, relaxed in r²SCAN", "cell_A": [[9.0838, 0.0, 0.0], [4.5419, 9.0292, 0.0], [0.0, 0.0, 28.2656]], "boundary_at_z_A": 14.13, "symbols": "W W W W Si Si Si Si Si Si Si Si Si Si Si Si Si Si Si Si W W W W W W W W W W W W W W W W W W W W W W W W W W W W W W W W W W W W W W W W W W W W W W W W W W W W Si Si Si Si Si Si Si Si Si Si Si Si Si Si Si Si Si Si Si Si Si Si Si Si Si Si Si Si Si Si Si Si Si Si Si Si Si Si Si Si Si Si Si Si Si Si Si Si Si Si Si Si Si Si Si Si Si Si Si Si Si Si Si Si Si Si Si Si Si Si Si Si Si Si Si Si Si Si Si Si Si Si Si Si Si Si Si Si Si Si Si Si Si Si Ta", "lowest_form_A": [[1.14, 0.5, 0.0], [5.68, 0.5, 0.0], [5.68, 5.01, 0.0], [10.22, 5.01, 0.0], [3.41, 3.99, 1.12], [1.14, 2.72, 1.34], [1.14, 2.72, 26.92], [3.41, 3.99, 27.15], [7.95, 3.99, 1.12], [5.68, 2.72, 1.34], [5.68, 2.72, 26.92], [7.95, 3.99, 27.15], [7.95, 8.51, 1.12], [5.68, 7.23, 1.34], [5.68, 7.23, 26.92], [7.95, 8.51, 27.15], [12.49, 8.51, 1.12], [10.22, 7.23, 1.34], [10.22, 7.23, 26.92], [12.49, 8.51, 27.15], [3.41, 1.68, 2.22], [1.14, 2.81, 4.11], [3.41, 3.94, 6.12], [1.14, 0.56, 8.04], [3.4, 1.7, 10.05], [1.14, 2.81, 11.92], [3.34, 3.95, 14.13], [1.14, 2.81, 16.35], [3.4, 1.7, 18.21], [1.13, 0.56, 20.23], [3.41, 3.94, 22.14], [1.14, 2.81, 24.16], [3.41, 1.68, 26.05], [7.95, 1.68, 2.22], [5.68, 2.81, 4.11], [7.95, 3.94, 6.12], [5.68, 0.56, 8.07], [7.95, 1.7, 10.05], [5.68, 2.89, 11.91], [8.01, 3.95, 14.13], [5.68, 2.89, 16.36], [7.95, 1.7, 18.21], [5.68, 0.56, 20.19], [7.95, 3.94, 22.14], [5.68, 2.81, 24.15], [7.95, 1.68, 26.05], [7.95, 6.19, 2.22], [5.68, 7.32, 4.11], [7.95, 8.46, 6.12], [5.68, 5.08, 8.06], [7.95, 6.22, 10.04], [5.68, 7.34, 11.94], [7.78, 8.41, 14.13], [5.68, 7.34, 16.33], [7.95, 6.22, 18.22], [5.68, 5.08, 20.2], [7.95, 8.46, 22.14], [5.68, 7.32, 24.15], [7.95, 6.19, 26.05], [12.49, 6.19, 2.22], [10.22, 7.32, 4.11], [12.49, 8.46, 6.12], [10.22, 5.08, 8.04], [12.49, 6.22, 10.04], [10.22, 7.31, 11.96], [12.65, 8.41, 14.13], [10.22, 7.31, 16.3], [12.49, 6.22, 18.22], [10.22, 5.08, 20.23], [12.49, 8.46, 22.14], [10.22, 7.32, 24.15], [12.49, 6.19, 26.05], [1.14, 0.54, 2.78], [3.41, 3.94, 3.57], [3.41, 1.68, 4.78], [1.14, 0.55, 5.44], [1.14, 2.82, 6.74], [3.41, 1.69, 7.44], [3.41, 3.97, 8.75], [1.13, 2.82, 9.39], [1.14, 0.54, 10.58], [3.42, 3.97, 11.4], [3.39, 1.71, 12.77], [1.13, 0.51, 15.26], [3.39, 1.71, 15.5], [3.42, 3.97, 16.86], [1.13, 0.54, 17.68], [1.13, 2.82, 18.87], [3.41, 3.97, 19.52], [3.41, 1.69, 20.83], [1.14, 2.82, 21.53], [1.14, 0.55, 22.83], [3.41, 1.68, 23.49], [3.41, 3.94, 24.7], [1.14, 0.54, 25.49], [5.68, 0.54, 2.78], [7.95, 3.94, 3.57], [7.95, 1.68, 4.78], [5.68, 0.55, 5.46], [5.68, 2.82, 6.74], [7.95, 1.69, 7.44], [7.94, 3.97, 8.75], [5.68, 2.81, 9.36], [5.68, 0.61, 10.8], [7.94, 3.97, 11.4], [7.96, 1.71, 12.77], [7.98, 8.48, 11.43], [5.68, -0.22, 14.13], [7.96, 1.71, 15.5], [7.94, 3.97, 16.86], [5.68, 0.61, 17.46], [5.68, 2.81, 18.9], [7.94, 3.97, 19.52], [7.95, 1.69, 20.83], [5.68, 2.82, 21.53], [5.68, 0.55, 22.81], [7.95, 1.68, 23.49], [7.95, 3.94, 24.7], [5.68, 0.54, 25.48], [5.68, 5.06, 2.78], [7.95, 8.46, 3.57], [7.95, 6.2, 4.78], [5.68, 5.06, 5.45], [5.68, 7.34, 6.74], [7.95, 6.2, 7.43], [7.95, 8.48, 8.75], [5.68, 7.32, 9.38], [5.68, 5.11, 10.76], [1.13, 0.51, 13.0], [7.9, 6.21, 12.73], [5.68, 2.3, 14.13], [7.9, 6.21, 15.53], [7.98, 8.48, 16.84], [5.68, 5.11, 17.51], [5.68, 7.31, 18.88], [7.95, 8.48, 19.51], [7.95, 6.2, 20.83], [5.68, 7.34, 21.52], [5.68, 5.06, 22.81], [7.95, 6.2, 23.49], [7.95, 8.46, 24.7], [5.68, 5.06, 25.49], [10.22, 5.06, 2.78], [12.49, 8.46, 3.57], [12.49, 6.2, 4.77], [10.22, 5.06, 5.44], [10.22, 7.34, 6.75], [12.49, 6.2, 7.43], [12.48, 8.48, 8.75], [10.22, 7.36, 9.42], [10.22, 5.09, 10.6], [12.46, 8.48, 11.43], [12.54, 6.21, 12.73], [10.22, 5.0, 13.01], [10.22, 5.0, 15.26], [12.54, 6.21, 15.53], [12.46, 8.48, 16.84], [10.22, 5.09, 17.66], [10.22, 7.36, 18.84], [12.48, 8.48, 19.51], [12.49, 6.2, 20.83], [10.22, 7.34, 21.52], [10.22, 5.06, 22.82], [12.49, 6.2, 23.49], [12.49, 8.46, 24.7], [10.22, 5.06, 25.49], [5.68, 5.49, 14.13]], "top_of_the_easiest_route_A": [[1.14, 0.5, 0.0], [5.68, 0.5, 0.0], [5.68, 5.01, 0.0], [10.22, 5.01, 0.0], [3.41, 3.99, 1.12], [1.14, 2.72, 1.34], [1.14, 2.72, 26.92], [3.41, 3.99, 27.15], [7.95, 3.99, 1.12], [5.68, 2.72, 1.34], [5.68, 2.72, 26.92], [7.95, 3.99, 27.15], [7.95, 8.51, 1.12], [5.68, 7.23, 1.34], [5.68, 7.23, 26.92], [7.95, 8.51, 27.15], [12.49, 8.51, 1.12], [10.22, 7.23, 1.34], [10.22, 7.23, 26.92], [12.49, 8.51, 27.15], [3.41, 1.67, 2.22], [1.14, 2.78, 4.11], [3.42, 3.9, 6.12], [1.15, 0.5, 8.06], [3.44, 1.62, 10.05], [1.15, 2.8, 11.95], [3.42, 3.92, 14.14], [0.98, 3.01, 16.46], [3.38, 1.77, 18.21], [1.12, 0.62, 20.2], [3.39, 3.99, 22.15], [1.13, 2.83, 24.16], [3.4, 1.69, 26.05], [7.95, 1.67, 2.22], [5.68, 2.78, 4.11], [7.96, 3.9, 6.12], [5.69, 0.5, 8.05], [7.96, 1.63, 10.04], [5.69, 2.7, 12.02], [7.96, 3.96, 14.15], [5.72, 2.97, 16.38], [7.92, 1.76, 18.24], [5.66, 0.62, 20.2], [7.94, 3.99, 22.16], [5.67, 2.84, 24.16], [7.94, 1.69, 26.05], [7.95, 6.18, 2.22], [5.68, 7.29, 4.11], [7.96, 8.41, 6.12], [5.69, 5.01, 8.04], [7.97, 6.13, 10.03], [5.71, 7.18, 11.87], [8.2, 8.35, 14.03], [5.69, 7.4, 16.28], [7.93, 6.3, 18.23], [5.66, 5.14, 20.23], [7.94, 8.51, 22.14], [5.67, 7.35, 24.16], [7.94, 6.2, 26.05], [12.5, 6.18, 2.22], [10.23, 7.29, 4.11], [12.5, 8.41, 6.12], [10.24, 5.01, 8.04], [12.51, 6.13, 10.03], [10.25, 7.24, 11.91], [12.52, 8.4, 14.11], [10.23, 7.34, 16.32], [12.5, 6.28, 18.22], [10.2, 5.14, 20.24], [12.48, 8.51, 22.14], [10.21, 7.35, 24.16], [12.48, 6.2, 26.05], [1.14, 0.52, 2.77], [3.41, 3.92, 3.56], [3.42, 1.65, 4.77], [1.14, 0.51, 5.45], [1.15, 2.77, 6.74], [3.42, 1.63, 7.43], [3.42, 3.89, 8.73], [1.15, 2.74, 9.41], [1.14, 0.5, 10.77], [3.43, 3.88, 11.4], [3.23, 1.58, 12.64], [1.23, -0.64, 13.93], [4.77, 1.72, 14.56], [3.37, 3.95, 16.85], [1.07, 0.65, 17.52], [1.11, 2.88, 18.94], [3.39, 4.03, 19.52], [3.39, 1.74, 20.81], [1.12, 2.87, 21.54], [1.12, 0.58, 22.81], [3.4, 1.72, 23.49], [3.4, 3.97, 24.7], [1.13, 0.56, 25.48], [5.68, 0.52, 2.77], [7.96, 3.92, 3.56], [7.96, 1.65, 4.77], [5.69, 0.51, 5.44], [5.69, 2.77, 6.74], [7.96, 1.63, 7.44], [7.97, 3.89, 8.73], [5.69, 2.73, 9.41], [5.71, 0.49, 10.68], [7.95, 3.86, 11.4], [8.09, 1.67, 12.87], [5.91, 0.31, 13.2], [7.98, 1.75, 15.49], [7.88, 4.06, 16.92], [5.66, 0.66, 17.46], [5.64, 2.87, 18.89], [7.93, 4.03, 19.54], [7.93, 1.73, 20.83], [5.66, 2.87, 21.52], [5.66, 0.59, 22.81], [7.94, 1.72, 23.49], [7.94, 3.97, 24.7], [5.67, 0.56, 25.48], [5.68, 5.04, 2.77], [7.96, 8.43, 3.56], [7.96, 6.16, 4.77], [5.69, 5.02, 5.44], [5.69, 7.29, 6.73], [7.96, 6.14, 7.43], [7.96, 8.41, 8.73], [5.7, 7.28, 9.36], [5.7, 4.98, 10.61], [7.98, 8.38, 11.36], [8.01, 6.16, 12.74], [5.72, 4.94, 13.03], [5.71, 5.11, 15.26], [8.0, 6.28, 15.49], [8.05, 8.57, 16.77], [5.65, 5.17, 17.67], [5.67, 7.43, 18.85], [7.93, 8.55, 19.49], [7.93, 6.26, 20.83], [5.66, 7.39, 21.52], [5.66, 5.1, 22.83], [7.94, 6.23, 23.49], [7.94, 8.48, 24.7], [5.67, 5.07, 25.49], [10.22, 5.04, 2.77], [12.5, 8.43, 3.57], [12.5, 6.17, 4.77], [10.23, 5.02, 5.44], [10.23, 7.29, 6.74], [12.5, 6.14, 7.43], [12.51, 8.41, 8.74], [10.24, 7.27, 9.38], [10.24, 4.98, 10.6], [12.55, 8.41, 11.41], [12.5, 6.19, 12.78], [10.24, 4.96, 13.04], [10.22, 5.08, 15.27], [12.48, 6.28, 15.5], [12.45, 8.55, 16.77], [10.22, 5.2, 17.68], [10.21, 7.42, 18.85], [12.47, 8.54, 19.5], [12.48, 6.26, 20.83], [10.2, 7.39, 21.52], [10.21, 5.1, 22.83], [12.48, 6.23, 23.49], [12.48, 8.48, 24.7], [10.21, 5.07, 25.49], [2.25, 1.26, 15.18]]}, "notes_on_the_results": {"doubts": ["For Ta in place of Si, with one Si vacancy, at the boundary: its highest hop along [1-10] moves 4 atoms at once, by 7.6 Å in all, in a cell only 9.1 Å wide, so its barrier may depend on that width."]}, "run_times": ["search for forms and paths on the learned potential PET-MAD, 3 runs (167 atoms): 36 to 1,837 s each on 16 vCPUs (AMD EPYC, AMD EPYC 9755).", "r²SCAN relaxations of forms, paths and saddles in the DFT code, 16 runs (167 atoms): 10 to 125 s each on one H100.", "force constants on the learned potential PET-MAD, from which DFT's optimiser starts, 12 runs (167 atoms): 46 to 288 s each on 8 vCPUs (AMD EPYC, AMD EPYC 9755, Intel Xeon).", "search for forms and paths on the learned potential PET-MAD, 19 runs (80 to 167 atoms): 2 to 248 s each on 8 vCPUs (AMD EPYC, AMD EPYC 9755, Intel Xeon).", "r²SCAN single point, with a search for lower electronic states, in the DFT code, 9 runs (167 atoms): 33 to 39 s each on one H100.", "PBEsol stresses of the perfect crystal, for its lattice, in the DFT code (3 atoms): 22 s on 16 vCPUs (AMD EPYC).", "PBEsol single point, with a search for lower electronic states, in the DFT code, 4 runs (167 atoms): 20 to 32 s each on one H100.", "RPBE stresses of the perfect crystal, for its lattice, in the DFT code (3 atoms): 25 s on 16 vCPUs (AMD EPYC).", "RPBE single point, with a search for lower electronic states, in the DFT code, 4 runs (167 atoms): 21 to 32 s each on one H100.", "r²SCAN single point, with a search for lower electronic states, in the DFT code (168 atoms): 41 s on one H200.", "PBEsol single point, with a search for lower electronic states, in the DFT code (168 atoms): 23 s on one H200.", "RPBE single point, with a search for lower electronic states, in the DFT code (168 atoms): 29 s on one H200.", "r²SCAN relaxations of forms, paths and saddles in the DFT code, 3 runs (80 atoms): 264 to 309 s each on 8 vCPUs (AMD EPYC 9755).", "r²SCAN single point, with a search for lower electronic states, in the DFT code, 5 runs (80 to 81 atoms): 156 to 194 s each on 8 vCPUs (AMD EPYC).", "PBEsol single point, with a search for lower electronic states, in the DFT code, 3 runs (80 to 81 atoms): 87 to 134 s each on 8 vCPUs (AMD EPYC, AMD EPYC 9755).", "RPBE single point, with a search for lower electronic states, in the DFT code, 3 runs (80 to 81 atoms): 119 to 131 s each on 8 vCPUs (AMD EPYC, AMD EPYC 9755)."]}